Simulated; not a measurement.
{"film": "TiAl", "space_group": "P4/mmm (123)", "method": "Exact exchange with the random phase approximation (RPA) on PBEsol's orbitals, in our DFT code, on rev-vdW-DF2's structures, with a screening cutoff of 400 eV whose convergence wasn't tested. Fermi–Dirac smearing of 0.1 eV is roughly taken out by the mean of the energy and the free energy, which wasn't tested against narrower widths. The RPA's values haven't been checked against measurements. The functionals beside it: Plane-wave PAW DFT in our DFT code, with no Hubbard U or spin–orbit coupling. rev-vdW-DF2 made the structures, and the other functionals are single points on those. Each energy had a search for lower electronic states, and is extrapolated to no smearing. optB88-vdW is close kin to rev-vdW-DF2, so their agreement shows little, and RPBE has no dispersion, which leaves layered and molecular crystals strained or unbound. VASP repeats three of the functionals on the same structures and meshes, at 600 eV, with its GW datasets for the transition metals, as the lower of runs with and without spin.", "static_energy_of_formation_from_the_solid_elements_in_eV_an_atom": {"by_mesh": [{"k_meshes": {"TiAl": "8×8×5", "Ti": "8×8×5", "Al": "9×9×9"}, "RPA": -0.426}, {"k_meshes": {"TiAl": "10×10×7", "Ti": "11×11×6", "Al": "12×12×12"}, "RPA": -0.425}, {"k_meshes": {"TiAl": "12×12×8", "Ti": "13×13×7", "Al": "14×14×14"}, "RPA": -0.424}], "functionals": {"rev-vdW-DF2": -0.414, "r²SCAN+rVV10": -0.457, "optB88-vdW": -0.418, "RPBE": -0.401}, "functionals_in_VASP": {"rev-vdW-DF2": -0.412, "r²SCAN+rVV10": -0.456, "optB88-vdW": -0.416}}, "VASP's_as_a_percentage_of_dft's": {"rev-vdW-DF2": 99.5, "r²SCAN+rVV10": 99.8, "optB88-vdW": 99.5}, "functionals_as_percentages_of_the_RPA_on_its_finest_mesh": {"rev-vdW-DF2": 98, "r²SCAN+rVV10": 108, "optB88-vdW": 99, "RPBE": 95}, "structure_in_rev-vdW-DF2": {"cell": {"a_Å": 2.808, "b_Å": 2.808, "c_Å": 4.064, "alpha": 90.0, "beta": 90.0, "gamma": 90.0}, "fractional_positions": "Ti 0.5000 0.5000 0.5000; Al 0.0000 0.0000 0.0000"}, "run_times": ["the RPA on PBEsol's orbitals, in our DFT code, 6 runs (1 to 2 atoms): 8 to 17 s each on one H200.", "the RPA on PBEsol's orbitals, in our DFT code, 3 runs (2 atoms): 9 to 11 s each on one H100."]}